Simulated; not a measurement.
{"property": "segregation of a dopant, solute or vacancy to a planar fault", "host": "GaP", "host_structure": "zinc-blende", "fault": "intrinsic stacking fault on (1 1 1)", "guest": "Ca on a site of Ga, at a charge of −1", "series": ["Guests on sites of Ga at the intrinsic stacking fault on (1 1 1) in zinc-blende GaP"], "definition": "A segregation energy is that of the cell with the guest at a site, less that with it at the reference, 12.2 Å from the fault's middle. A negative one means that the fault binds the guest. The cell has a uniform background of opposite charge, and no free carriers. The record is for this charge alone, which needn't be the stable one. The fault is polar: in r²SCAN an electron's potential energy steps by −0.003 eV across it, as the height rises towards the cation face. So a negative guest lies 0.003 eV higher anywhere below the fault, until free carriers screen the step. Its energies are shifted to count from the crystal on the other side, with the repeated cell's own field taken out. Every method takes r²SCAN's step, so they agree more than they otherwise would. ", "method": "r²SCAN in VASP 6.6.1, with plane waves and PAW, in a fixed periodic cell of 192 sites, in which the faults lie 25 Å apart and the guest 13.4 Å from its images. The learned potential PET-MAD, which knows no charge, relaxed 24 starts, with the guest or its neighbours pushed off each site. r²SCAN relaxed every atom, from each ideal site, shaken and without symmetry. It took the PAW files P, Ga and Ca_sv, and our own optimiser moved the atoms. Any Bader charges are critic2's, on VASP's grid, and any moments are within the PAW spheres. The plane waves had a cutoff of 350 eV, with Gaussian smearing of 0.01 eV, and energies are taken to zero width. The k-mesh was 2×2×1, shifted off Γ. Each final structure was run with and without spin, unless it had closed shells and a gap of over 0.4 eV, and the lower state kept. HSE06 and PBEsol repeated the main sites as single points on r²SCAN's structures, at 350 and 350 eV. The structures were scaled by 1.001 for PBEsol, which brings the pure host to that functional's own volume. HSE06 began from r²SCAN's spin, at the one k-point (¼, ¼, ¼) and with a coarser grid for the orbitals, and its energies add r²SCAN's change from those to its own mesh and grid. There is no spin–orbit coupling, and no vibration or temperature. Neighbours are listed out to 2.89 Å, or to 1.22 times the nearest one's distance if that is more. The clean fault's and the perfect crystal's values are from smaller cells, with their own meshes and cutoffs. VASP's warning BRMIX is harmless where it comes from starting a charged cell with neutral atoms' densities.", "known_errors": "No segregation energy has been checked against a measurement. Wider or longer cells moved ten guests' energies by 0.003 eV (3%) on average, and at most by 0.019. A search with about three times the starts, and harder shakes, changed one of 32 cases drawn at random by over 0.01 eV: an interstitial H, by 0.08. None of those guests had a lone pair. Any checks and tests that are quoted were made in another program, our DFT code, on like cells. On 33 cases in semiconductors, the two programs' segregation energies differed on average by 0.005 eV (2%) in r²SCAN and 0.004 (2%) in HSE06, and at most by 0.04 of 1.5 eV.", "segregation_energy_on_the_site_nearest_the_fault's_middle_eV": {"r2SCAN": -0.196, "HSE06": -0.178, "PBEsol": -0.169}, "agreement": "The methods agree on the sign. They span 0.027, or 15% of their mean size.", "sites": [{"height_ang": 0.4, "segregation_energy_eV": {"r2SCAN": -0.196, "HSE06": -0.178, "PBEsol": -0.169}, "r2SCAN": {"without_the_guest": {"stacking": "hexagonal", "neighbours_ang": "3 P at 2.369, 1 P at 2.377"}, "neighbours_ang": "3 P at 2.667, 1 P at 2.692", "move_off_the_site_ang": 0.1, "bader_charge_e": 1.4, "gap_on_a_mesh_that_misses_the_band_edges_eV": 1.9}}, {"height_ang": -2.78, "segregation_energy_eV": {"r2SCAN": -0.051, "HSE06": -0.051, "PBEsol": -0.049}, "r2SCAN": {"without_the_guest": {"stacking": "hexagonal", "neighbours_ang": "3 P at 2.369, 1 P at 2.377"}, "neighbours_ang": "4 P at 2.656", "move_off_the_site_ang": 0.01, "bader_charge_e": 1.4, "gap_on_a_mesh_that_misses_the_band_edges_eV": 1.91}}, {"height_ang": 3.57, "segregation_energy_eV": {"r2SCAN": -0.134}, "r2SCAN": {"without_the_guest": {"stacking": "cubic", "neighbours_ang": "4 P at 2.368"}, "neighbours_ang": "3 P at 2.664, 1 P at 2.694", "move_off_the_site_ang": 0.12, "bader_charge_e": 1.4, "gap_on_a_mesh_that_misses_the_band_edges_eV": 1.88}}, {"height_ang": -5.94, "segregation_energy_eV": {"r2SCAN": 0.018}, "r2SCAN": {"without_the_guest": {"stacking": "cubic", "neighbours_ang": "4 P at 2.367"}, "neighbours_ang": "4 P at 2.654", "move_off_the_site_ang": 0.0, "bader_charge_e": 1.4, "gap_on_a_mesh_that_misses_the_band_edges_eV": 1.9}}, {"height_ang": 9.88, "segregation_energy_eV": {"r2SCAN": -0.002}, "r2SCAN": {"without_the_guest": {"stacking": "cubic", "neighbours_ang": "4 P at 2.367"}, "neighbours_ang": "4 P at 2.658", "move_off_the_site_ang": 0.04, "bader_charge_e": 1.4, "gap_on_a_mesh_that_misses_the_band_edges_eV": 1.89}}, {"height_ang": -12.25, "role": "the reference", "stands_at_eV": 0.003, "r2SCAN": {"without_the_guest": {"stacking": "cubic", "neighbours_ang": "4 P at 2.367"}, "neighbours_ang": "4 P at 2.657", "move_off_the_site_ang": 0.04, "bader_charge_e": 1.4, "gap_on_a_mesh_that_misses_the_band_edges_eV": 1.88}}], "clean_fault_r2SCAN": {"energy_mJ_per_m2": 45.1, "expansion_along_the_normal_ang": 0.031, "volume_for_each_site_ang3": 20.44}, "perfect_crystal_r2SCAN": {"space_group": "F-43m (216)", "unstrained_cell_to_which_the_indices_refer": {"a_ang": 5.466, "b_ang": 5.466, "c_ang": 5.466, "alpha": 90.0, "beta": 90.0, "gamma": 90.0}, "bulk_modulus_at_fixed_shape_and_sites_GPa": 91, "unstrained_gap_on_its_own_denser_mesh_eV": 1.9}, "structures_r2SCAN": {"about": "The atoms are those nearest the guest, in Å from it, with z along the fault's normal.", "cell_ang": [[11.596, -6.695, 0.0], [0.0, 13.39, 0.0], [0.0, 0.0, 25.28]], "at_a_height_of_0.4_ang": ["Ca 0.000 0.000 0.000", "P -2.201 -1.275 -0.804", "P 0.003 2.543 -0.805", "P 2.202 -1.273 -0.803", "P 0.003 -0.003 2.692", "P 0.003 -0.001 -3.820", "Ga -1.984 -1.149 -3.108", "Ga 0.003 2.294 -3.108", "Ga 1.990 -1.149 -3.108", "Ga -3.929 -0.025 0.089", "Ga -1.943 3.415 0.089", "Ga 1.948 3.413 0.089", "Ga -1.983 -3.395 0.089", "Ga 3.932 -0.026 0.088", "Ga 1.989 -3.395 0.088", "Ga 0.003 2.232 3.317", "Ga -1.932 -1.119 3.317", "Ga 1.938 -1.120 3.317"], "at_the_reference": ["Ca 0.000 0.000 0.000", "P 2.151 1.245 -0.935", "P -0.004 0.000 2.657", "P -0.005 -2.487 -0.935", "P -2.156 1.243 -0.934", "Ga 1.947 -1.126 3.185", "Ga -0.005 2.254 3.185", "Ga -1.956 -1.126 3.184", "Ga 3.914 0.027 -0.064", "Ga 1.932 -3.405 -0.063", "Ga 1.975 3.381 -0.063", "Ga -1.942 -3.404 -0.063", "Ga -1.986 3.380 -0.063", "Ga -3.922 0.027 -0.063", "Ga 1.977 1.145 -3.240", "Ga -0.004 -2.286 -3.239", "Ga -1.985 1.144 -3.239"]}, "run_times": ["r²SCAN relaxation of the perfect crystal, in VASP (2 atoms): 101 s on 16 vCPUs (AMD EPYC).", "r²SCAN relaxation of a fault, with single points of it and of the perfect crystal, in VASP, 2 runs (16 to 28 atoms): 379 to 705 s each on 32 vCPUs (AMD EPYC).", "a search of a guest's sites and forms on the learned potential PET-MAD (192 atoms): 126 s on 16 vCPUs (AMD EPYC).", "r²SCAN runs of the wide cell without a guest, in VASP, 2 runs (192 atoms): 473 to 2,044 s each on 32 vCPUs (AMD EPYC).", "r²SCAN relaxation and single point of a guest at one site, in VASP, 6 runs (192 atoms): 1,813 to 2,106 s each on 32 vCPUs (AMD EPYC).", "HSE06 single points on r²SCAN's structures, in VASP, 3 runs (192 atoms): 1,911 to 2,624 s each on 32 vCPUs (AMD EPYC).", "PBEsol search for the perfect crystal's volume, in VASP (2 atoms): 11 s on 16 vCPUs (AMD EPYC).", "PBEsol single points on r²SCAN's structures, in VASP, 3 runs (192 atoms): 225 to 310 s each on 32 vCPUs (AMD EPYC)."]}